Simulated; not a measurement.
{"film": "amorphous In–Sn–Zn oxide (In:Sn:Zn = 1:1:1)", "defect": "one H in an oxygen vacancy", "series": "Single H atoms in oxygen vacancies in amorphous In–Sn–Zn oxide (In:Sn:Zn = 1:1:1), from site to site", "method": "Plane-wave PAW DFT in our DFT code, at the one k-point (¼, ¼, ¼) and at the film's own fixed lattice. r²SCAN found the structures, with the middle of a smooth cutoff at 330 eV in the searches and then at 540 eV. HSE06, DD-PBE0 and HISS are single points at those structures, at 510 eV. DD-PBE0 has 1/ε∞ = 0.256 of exact exchange, by the film's calculated ε∞, and HISS is a double range-separated hybrid. An even number of electrons was relaxed without spin, and then tested for a lower magnetic state in r²SCAN, but in the hybrids only at saddles with a narrow gap. \"HSE06, relaxed\" is no single point, but has each structure converged again in HSE06. At each charge DFT relaxed starting structures about the site, and for a full shell that stayed there a learned potential proposed more. The lowest form at the site was taken, which needn't be the lowest in the cell. Where hops were searched, it then settled, step by step, into any lower minimum that it reaches with its electrons kept, either over less than 0.2 eV or, if that minimum is no hop away, by a way no higher than its lowest hop. Values are for the settled form unless they say otherwise. Only forms with the H on metal were searched, and a hydroxyl beside trapped electrons may lie lower, as one did by 1.1 eV in r²SCAN in a cell of amorphous SnO₂. Further electrons count as the defect's if a metal within 4.2 Å of the H has a good share of them, so their trap may be a new bond beside it. Some starts at −1 moved metals, an O or the H by 1 to 3 Å to make room for one, and how fast such a form arises is unknown. The learned potential followed up only the first round of those starts, and only where that gave a new or lower form. A hop moves an O or H by over 1.5 Å to another site, or changes what an H is bonded to. It keeps any trapped electrons at every minimum and saddle on its way, and in r²SCAN has a barrier back of at least 0.15 eV. Its barrier is r²SCAN's highest saddle over the start, with no zero-point energy or correction for images. Where it has several, those within 0.1 eV of that one were tested too, and some lower ones, as where its prefactor is large. Its rate adds the waiting time over any of them that lengthens the wait by a quarter or more in some method. An untested one may still be the slowest. A rate is along that one way, and counts no time in any minimum but the start. A hop's end may fall further. A single hop may be undone, so these aren't the activation energies of diffusion. Climbing-image nudged elastic bands (NEBs) ran towards the likeliest neighbouring minima. A saddle was sought at each hump, and any that converged was relaxed down both sides, until saddles, or NEBs with no hump, joined the two ends, or a few rounds had run. The lowest hops found are given, with each sort of end in turn. Rates are from harmonic transition-state theory with quantum modes and no thermal expansion, times Skodje and Truhlar's tunnelling factor for a parabolic barrier. A prefactor is one saddle's rate divided by exp(−barrier/kT), so it includes the zero-point energy, which the barrier leaves out. Every method's rate has r²SCAN's prefactor, in which any other mode within 15 cm⁻¹ of zero counts as 15. The modes are the whole cell's, at the lower cutoff. Structures and charges are r²SCAN's. A metal counts as bonded to O and to H within 2.65 and 2.45 Å for In, 2.6 and 2.35 Å for Sn and 2.5 and 2.25 Å for Zn. A bond to O is broken or made if it passes that by 0.15 Å on both sides. Coordinates are in Å from the O, the vacant site, the H or the middle of two H.", "film's_making": "The film is modelled by 6 cubic and periodic cells of 150 atoms, with no surface and no hydrogen of their own. They're fully oxidised (In at +3, Sn at +4, Zn at +2), so no cation dopes them, and they have no carriers. A learned potential cooled each from a melt, at 30 K/ps from 1,900 to 700 K, at no pressure. Its cations began mixed at random, and cells so small can't show whether they would separate. 1 more of this film's cells was dropped for beginning to crystallise. r²SCAN relaxed the cells to zero pressure, though a cube keeps a shear stress, mostly of 1 to 2 GPa, and aged them: it put a vacancy (neutral, and +2) or a proton at each O, or a hydride beside each metal atom, relaxed, undid that and relaxed again, and kept forms that were over 0.04 eV lower with no O–O or metal–metal bond. A wider search can still find lower ones. A sputtered or ALD film isn't made so, and its structure may differ.", "known_errors": "A random sample of defects was repeated, across some tens of amorphous oxides of In or Sn with various other cations. At the same structures, 55 r²SCAN barriers differed in VASP by 0.04 eV (root mean square; 5% of their mean). Against the RPA at the same structures, 227 barriers differed by 14% of their mean in r²SCAN, 8% in HSE06, 7% in DD-PBE0 and 18% in HISS (root mean squares). On average r²SCAN's were 7% lower, and HISS's 7% higher. The following tests are of the same methods in amorphous In–Ga–Zn oxides, and not in this film. At 34 sites r²SCAN's search was repeated with twice the effort and another seed. Of their 50 lowest barriers, 37 stayed within 0.05 eV. The rest moved by a median of 24%, and three several-fold, mostly as the defect began in another form. At the full cutoff and with opposite finite differences, 12 hops' r²SCAN prefactors moved by 0.08 of a decade (root mean square; 20%), but the harmonic approximation itself wasn't tested. Converged again in cells eight times as large, in r²SCAN at the lower cutoff, 61 barriers moved by 0.10 eV (root mean square; 12% of their mean), and most where the defect rearranges the film widely. Nine more had saddles whose filled level lay over r²SCAN's conduction edge or within 0.3 eV of it, and at least four of those ionised. Even with their electrons kept at the defect, the nine fell by 25% on average (17% in HSE06 at those structures), and two by over 75%.", "lab_check": "Nothing that this method gives for defects in this film has been checked against measurements. Against six measured amorphous oxides with Sn or Mg, HSE06's gaps were on average 31% too narrow, and HISS's and DD-PBE0's 12 and 15% off (root mean squares). What follows is of the same method in oxides of In, Ga and Zn alone. We found no measured barrier or rate that is known to be this defect's, so these values are unchecked. Models of films' anneals and transistors' drift that were built on like calculations have missed their tests against measurements.", "cell": {"atoms": "In20 Sn20 Zn20 O90", "side_Å": 12.47, "film's_density_g/cm³": 6.49}, "site": "cell 5, site 131 (InSn2), an O that was chosen at random, apart from its cell's others", "charges": [{"charge": "+1", "start": {"vacant_O_site_in_the_perfect_film": {"its_metals_(and_how_many_O_each_has)": "Sn at 2.04 Å (6 O), Sn at 2.07 Å (6 O), In at 2.15 Å (5 O)", "Bader_charge_e": -1.3, "electron's_potential_energy_over_the_mean_at_O_eV": 0.18}, "hydrogen_is": "H on metal", "hydrogen": [{"nearest_O_Å": 2.598, "its_metals": "Sn at 1.88 Å (5 O), Sn at 2.34 Å (5 O), In at 2.36 Å (4 O)", "Bader_charge_e": -0.49}]}, "search": "50 relaxations at neighbouring places, 24 NEBs and 35 saddles", "ionising": "It can give electrons to the conduction band, as it becomes a hydroxyl. In r²SCAN the lowest such way found has its top 1.42 eV over the start. That is only an upper bound, and has no rate, since the band lies well over its true edge at this k-point. That way is lower than any hop that was found at this charge, so in r²SCAN it would probably ionise first.", "hops": [{"hop": "from H on metal to a hydroxyl", "saddles_on_the_way": 1, "H_moves_Å": [3.38], "film's_change": {"furthest_move": "O by 1.14 Å", "move_over_0.5_Å": "2 O and 2 Zn", "bonds_broken": "2 Sn–O", "bonds_made": "1 In–O, 1 Sn–O and 2 Zn–O"}, "saddle": {"its_unstable_mode_moves_most": "H", "hydrogen": [{"nearest_O_Å": 1.579, "its_metals": "Sn at 1.73 Å (4 O)", "Bader_charge_e": -0.08}], "atoms_within_3.5_Å_of_the_moving_H_xyz": "H 0.00 0.00 0.00; O -0.93 1.24 -0.30; Sn 0.40 -1.11 -1.27; O 1.49 0.85 1.77; Zn -1.19 1.79 1.50; O -1.72 -1.72 -1.19; Zn -2.65 -0.01 -0.61; O 2.50 -0.67 -0.99; Sn 0.78 -0.80 2.75; O -1.03 0.10 2.80; O 1.35 2.46 -1.51; Sn 3.14 0.12 0.79; Sn -0.64 2.77 -1.59; O 2.30 -1.66 1.65; O 0.68 -0.63 -3.20; O 0.83 -3.04 -1.17", "imaginary_wavenumber_cm⁻¹": 932}, "end": {"hydrogen_is": "a hydroxyl", "hydrogen": [{"nearest_O_Å": 0.968, "next_O_Å": 1.98, "between_those_O_Å": 2.69, "nearest_O's_metals": "Zn at 1.87 Å (4 O), Sn at 2.02 Å (5 O)", "Bader_charge_e": 0.62}], "trapped_electrons": {"of_the_highest_filled_level": "Sn with 3 O has 33% (and gains 1.10 e)"}}, "end_over_the_start_eV": {"r²SCAN": 0.09, "HSE06": -0.08, "DD-PBE0": -0.08, "HISS": -0.08}, "barrier_eV": {"r²SCAN": 1.75, "HSE06": 1.69, "DD-PBE0": 1.7, "HISS": 1.79, "HSE06, relaxed": 1.69}, "barrier's_range_across_methods": {"eV": 0.1, "percent_of_their_mean": 6}, "zero-point_change_eV": -0.02, "rates": {"100 °C": {"prefactor_THz": 81.0, "log10_of_the_rate_per_second": {"r²SCAN": -9.7, "HSE06": -9.0, "DD-PBE0": -9.1, "HISS": -10.2, "HSE06, relaxed": -8.9}, "range_in_decades": 1.3, "H's_rate_over_D's": 1.8}, "250 °C": {"prefactor_THz": 65.0, "log10_of_the_rate_per_second": {"r²SCAN": -3.0, "HSE06": -2.5, "DD-PBE0": -2.6, "HISS": -3.4, "HSE06, relaxed": -2.4}, "range_in_decades": 0.9, "H's_rate_over_D's": 1.5}, "400 °C": {"prefactor_THz": 61.0, "log10_of_the_rate_per_second": {"r²SCAN": 0.7, "HSE06": 1.1, "DD-PBE0": 1.0, "HISS": 0.4, "HSE06, relaxed": 1.2}, "range_in_decades": 0.7, "H's_rate_over_D's": 1.5}}, "notes": ["At the end, relaxing in HSE06 led to another structure, with a move of 0.8 Å, so that has no value."]}, {"hop": "from H on metal to a hydroxyl", "saddles_on_the_way": 2, "H_moves_Å": [2.33], "film's_change": {"furthest_move": "In by 1.08 Å", "move_over_0.5_Å": "3 In and 3 O", "bonds_broken": "6 In–O and 2 Zn–O", "bonds_made": "4 In–O"}, "saddle": {"its_unstable_mode_moves_most": "H", "hydrogen": [{"nearest_O_Å": 1.332, "next_O_Å": 2.39, "between_those_O_Å": 2.77, "nearest_O's_metals": "Sn at 2.12 Å (5 O), Sn at 2.13 Å (6 O), Sn at 2.25 Å (6 O)", "its_metals": "Sn at 2.11 Å (5 O), Sn at 2.27 Å (5 O)", "Bader_charge_e": 0.03}], "atoms_within_3.5_Å_of_the_moving_H_xyz": "H 0.00 0.00 0.00; O 1.04 -0.06 0.83; Sn -0.89 0.75 -1.76; Sn -0.45 0.76 2.09; O 1.29 1.09 -1.68; O -0.11 -2.53 0.77; O -0.48 -1.32 -2.26; O 0.27 2.43 1.09; Sn 1.99 1.84 0.10; In -1.64 -2.10 -0.63; Zn 1.63 -0.99 -2.23; Sn 1.85 -2.02 1.06; O -1.26 -0.86 2.92; O 2.35 -2.19 -0.89; O -2.91 -0.05 -1.74; O -1.86 2.59 -1.20", "imaginary_wavenumber_cm⁻¹": 1442}, "end": {"hydrogen_is": "a hydroxyl", "hydrogen": [{"nearest_O_Å": 0.984, "next_O_Å": 1.81, "between_those_O_Å": 2.6, "nearest_O's_metals": "Sn at 2.10 Å (6 O), Sn at 2.28 Å (6 O), Sn at 2.35 Å (5 O)", "Bader_charge_e": 0.58}], "trapped_electrons": {"of_the_highest_filled_level": "Sn with 5 O has 23% (and gains 0.84 e), In with 4 O has 6% (and gains 0.17 e)", "closest_of_those_metals": "Sn–In at 3.60 Å, against 3.71 in the perfect film"}}, "end_over_the_start_eV": {"r²SCAN": 1.14, "HSE06": 1.14, "DD-PBE0": 1.16, "HISS": 1.42, "HSE06, relaxed": 1.13}, "barrier_eV": {"r²SCAN": 2.02, "HSE06": 2.1, "DD-PBE0": 2.13, "HISS": 2.45, "HSE06, relaxed": 2.09}, "barrier's_range_across_methods": {"eV": 0.43, "percent_of_their_mean": 20}, "zero-point_change_eV": -0.06, "rates": {"100 °C": {"prefactor_THz": 450.0, "log10_of_the_rate_per_second": {"r²SCAN": -12.6, "HSE06": -13.7, "DD-PBE0": -14.1, "HISS": -18.5, "HSE06, relaxed": -13.6}, "range_in_decades": 5.8, "H's_rate_over_D's": 5.3}, "250 °C": {"prefactor_THz": 100.0, "log10_of_the_rate_per_second": {"r²SCAN": -5.5, "HSE06": -6.2, "DD-PBE0": -6.5, "HISS": -9.6, "HSE06, relaxed": -6.1}, "range_in_decades": 4.1, "H's_rate_over_D's": 2.2}, "400 °C": {"prefactor_THz": 67.0, "log10_of_the_rate_per_second": {"r²SCAN": -1.3, "HSE06": -1.9, "DD-PBE0": -2.1, "HISS": -4.5, "HSE06, relaxed": -1.8}, "range_in_decades": 3.2, "H's_rate_over_D's": 1.8}}}, {"hop": "H moves among the metals", "saddles_on_the_way": 3, "H_moves_Å": [2.41], "film's_change": {"furthest_move": "O by 0.94 Å", "move_over_0.5_Å": "1 O", "bonds_broken": "1 In–O", "bonds_made": "1 Sn–O"}, "saddle": {"its_unstable_mode_moves_most": "H", "hydrogen": [{"nearest_O_Å": 2.457, "its_metals": "In at 2.11 Å (6 O)", "Bader_charge_e": -0.45}], "atoms_within_3.5_Å_of_the_moving_H_xyz": "H 0.00 0.00 0.00; In -1.47 1.23 0.88; O 0.92 1.79 1.41; In 1.24 -1.92 -1.30; O -0.76 -2.35 -0.97; O 0.04 0.21 -2.70; Zn -2.13 -1.14 -1.25; O -2.53 0.65 -0.94; Zn -1.22 1.57 -2.16; O -1.73 -0.17 2.50; O -1.02 2.84 -0.52; Zn 0.15 -0.51 3.06; O 1.93 -0.73 2.38; Sn 2.70 0.87 1.41; Zn 0.92 3.20 -0.13; O 0.43 -2.86 1.70", "imaginary_wavenumber_cm⁻¹": 388}, "end": {"hydrogen_is": "H on metal", "hydrogen": [{"nearest_O_Å": 2.557, "its_metals": "In at 1.81 Å (5 O)", "Bader_charge_e": -0.4}]}, "end_over_the_start_eV": {"r²SCAN": 1.22, "HSE06": 1.15, "DD-PBE0": 1.15, "HISS": 1.16, "HSE06, relaxed": 1.15}, "barrier_eV": {"r²SCAN": 2.1, "HSE06": 2.16, "DD-PBE0": 2.17, "HISS": 2.31, "HSE06, relaxed": 2.16}, "barrier's_range_across_methods": {"eV": 0.21, "percent_of_their_mean": 9}, "zero-point_change_eV": -0.05, "other_saddles_that_slow_it": [{"over_r²SCAN's_highest_eV": {"r²SCAN": -0.03, "HSE06": -0.11, "DD-PBE0": -0.11, "HISS": -0.2}, "imaginary_wavenumber_cm⁻¹": 48, "zero-point_change_eV": 0.01, "prefactor_THz": {"100 °C": 7.6, "250 °C": 8.7, "400 °C": 9.3}}], "rates": {"100 °C": {"prefactor_THz": 26.0, "log10_of_the_rate_per_second": {"r²SCAN": -15.3, "HSE06": -15.8, "DD-PBE0": -15.9, "HISS": -17.8, "HSE06, relaxed": -15.9}, "range_in_decades": 2.5, "H's_rate_over_D's": 1.4}, "250 °C": {"prefactor_THz": 19.0, "log10_of_the_rate_per_second": {"r²SCAN": -7.3, "HSE06": -7.6, "DD-PBE0": -7.7, "HISS": -9.0, "HSE06, relaxed": -7.6}, "range_in_decades": 1.7, "H's_rate_over_D's": 1.3}, "400 °C": {"prefactor_THz": 16.0, "log10_of_the_rate_per_second": {"r²SCAN": -2.8, "HSE06": -3.1, "DD-PBE0": -3.1, "HISS": -4.1, "HSE06, relaxed": -3.1}, "range_in_decades": 1.3, "H's_rate_over_D's": 1.2}}, "notes": ["Its rates, and H's over D's (in r²SCAN), count the other saddle given too, while the barrier and the prefactor beside them are those of r²SCAN's highest alone. A height over it is from single points at both saddles, as the search left them, with spin tested only at a narrow gap. Relaxed HSE06 takes HSE06's."]}]}], "note_on_the_runs": "A run of rough relaxations has up to four, with the time of all and the steps of the longest.", "run_times": ["rough r²SCAN relaxations of a search, in our DFT code, 18 runs (150 atoms): 498 to 2,932 s each on 4 vCPUs (AMD EPYC, Intel Xeon).", "rough r²SCAN bands, with their saddles and descents, in our DFT code, 24 runs (150 atoms): 505 to 3,834 s each on 4 vCPUs (AMD EPYC, Intel Xeon).", "r²SCAN saddle search and single point, in our DFT code, 4 runs (150 atoms): 198 to 401 s each on 8 vCPUs (AMD EPYC, Intel Xeon).", "single points in HSE06, DD-PBE0, HISS, with the search for lower states, in our DFT code, 6 runs (150 atoms): 38 to 74 s each on one H100.", "HSE06 saddle search and single point, in our DFT code, 3 runs (150 atoms): 31 to 50 s each on one H100.", "r²SCAN relaxation and single point, in our DFT code, 3 runs (150 atoms): 159 to 215 s each on 8 vCPUs (AMD EPYC, Intel Xeon).", "HSE06 relaxation and single point, in our DFT code, 3 runs (150 atoms): 27 to 44 s each on one H100.", "the whole cell's rough r²SCAN force constants, by finite differences, in our DFT code, 5 runs (150 atoms): 144 to 182 s each on one H100.", "single points in r²SCAN, HSE06, DD-PBE0, HISS, with the search for lower states, in our DFT code, 2 runs (150 atoms): 38 to 40 s each on one H100."]}